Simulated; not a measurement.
{"formula": "FrGa(SO4)2", "space_group": "P-3", "property": "orbital make-up of the electronic states", "method": {"name": "r²SCAN, with Löwdin's projections of the states", "program": "our DFT code", "known_error": "In our tests on 61 crystals, our DFT code and VASP agreed within 0.05 eV on a centre and 1 point on a share nine times in ten, but another choice of orbitals often changes a share by 10 to 60% of itself, and typically moves a centre by 0.1 eV, or by 0.3 for an early metal's d and 0.7 for a metal's p."}, "notes": ["Our DFT code projects the states on free atoms' orbitals, made orthogonal by Löwdin's method, and our own script averages over energy, so counts and shares are approximate.", "A shell's centre is the mean energy of the middle 80% of its filled states, over all its element's atoms, and its marks are the means around their 10% and 90% points. Its count includes its share of the bonds, so a formally empty shell has one too.", "What a shell has below the lowest energy that is counted, as in the 2s bands of N, O and F, is left out, so its count can be short.", "Energies are from the valence-band top, and states are counted down to −12 eV, or −17 for Ga 4s. A shell may have gaps between its marks, so its centre is a mean and needn't be a level. Weight in a distant band can pull a mark far out, and the centre too.", "The shares of the highest filled and the lowest empty state are means over any states that are degenerate with them. Those within 0.3 eV can differ, since a flatter band nearby can outweigh that state.", "The values leave out spin–orbit coupling.", "The remaining notes are on the crystal's structure and ground state.", "Rough estimates, from structures that learned potentials relaxed, put some other structures of this formula higher, and DFT didn't calculate them.", "Nearly all the compounds of Fr from which the hull is built are copies of like elements' compounds, so a missing competing phase is likelier than usual.", "The gap in r²SCAN is typically 20 to 30% too narrow, by our tests."], "caution": "Some of these results are doubtful; see the notes after them.", "structure": {"cell": {"a": 4.821, "c": 9.147}, "sites": [["Fr", "1a", 0, 0, 0], ["Ga", "1b", 0, 0, 0.5], ["S", "2d", "1/3", "2/3", 0.3198], ["O", "2d", "1/3", "2/3", 0.1609], ["O", "6g", 0.0666, 0.3563, 0.3736]], "relaxed_in": "r²SCAN", "starting_structure": "a guess, made by putting other elements into another crystal's structure, with its cell estimated from like compounds, by learned potentials and a fit to DFT's volumes"}, "values": {"filled_shells": {"Ga 4s": {"electrons_per_atom": 0.5, "centre_eV": -8.52, "lower_mark_eV": -10.6, "upper_mark_eV": -2.9}, "Ga 4p": {"electrons_per_atom": 0.9, "centre_eV": -6.58, "lower_mark_eV": -9.4, "upper_mark_eV": -2.6}, "S 3p": {"electrons_per_atom": 1.2, "centre_eV": -6.03, "lower_mark_eV": -7.8, "upper_mark_eV": -3.1}, "O 2p": {"electrons_per_atom": 4.9, "centre_eV": -2.73, "lower_mark_eV": -7.2, "upper_mark_eV": -0.3}}, "shares_within_0.3_eV_of_the_valence_band_top_percent": {"O 2p": 97, "the rest": 2}, "shares_within_0.3_eV_of_the_conduction_band_bottom_percent": {"Ga 4s": 29, "O 2p": 10, "the rest": 61}, "shares_of_the_highest_filled_state_percent": {"O 2p": 98, "the rest": 2}, "shares_of_the_lowest_empty_state_percent": {"Ga 4s": 26, "O 2p": 8, "the rest": 67}}, "ground_state": {"method": "r²SCAN", "program": "our DFT code", "energy_above_hull_meV_per_atom": 0, "magnetic_order": "none"}, "notes_on_the_results": {"notes": ["The rest of the states lies in shells that aren't named, such as most elements' outer s, or in no orbital, as between the atoms. At the conduction-band bottom it is so large that the named shells are a poor description. Most metals' empty p shells aren't projected on, so their neighbours' counts and shares take in part of that weight."]}, "run_times": {"this_property": ["Our DFT code, r²SCAN single point with density of states (12 atoms, 108 k-points, 1,014-point k-mesh for the density of states): 22 s on 16 vCPUs (Intel Xeon)."]}}